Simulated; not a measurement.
{"material": "Fm-3m Cs₂TeCl₆(100) on Pna2₁ MgSiN₂(010)", "family": "junctions of semiconductors and insulators", "design": {"substrate": "MgSiN2", "film": "Cs2TeCl6", "fit": 1}, "method": "One abrupt interface between two stoichiometric slabs in vacuum, at 0 K, with the film strained to the substrate. Indices are on the axes of each space group's standard setting. Each crystal was relaxed beforehand in r²SCAN+rVV10 in VASP. The learned potential PET-MAD ranked its faces and endings, and with D3 chose the arrangement, and but for magnetic metals and some other magnets set the film's thinning and inner displacements and each slab's far face, which DFT holds as they are. r²SCAN+rVV10 in our DFT code (PAW, 480 eV, dipole correction) relaxed up to 6 Å on each side of the interface, and the same atoms of each slab alone, for up to three pairs of endings. The values are those of the pair with the highest work of separation less the cost of its two cuts, which is the potential's less what the bare slabs gain in DFT. Band edges are those of the unstrained bulk crystals in HSE06, plus any spin–orbit shift from r²SCAN in VASP, lined up by the atoms' potentials in each slab's middle, and followed to the interface along any field there.", "check_against_measurements": {"summary": "The valence offsets were compared with published measurements on 103 pairs, whatever face was measured, and the conduction offsets on 40, many of them derived from measured gaps. They were 0.91 and 0.93 eV off (root mean square). Half of the valence offsets were within 0.38 eV, but 19 missed by over 1 eV, and the worst by 3.9 eV. Sorted afterwards, those with a face that is said to be made neutral by a partly filled plane, or with a warning of a field, did no better than predicting no change, and those with a gap of over 6 eV were about 1.2 eV off. The work and the dipole are unchecked. About a fifth of the library was added after this comparison: most of its magnets, ordered alloys and semimetals, every crystal of over 24 atoms, and those with Pr, Nd or a noble gas.", "properties": {"valence offset": {"bar": "missed, with a mean error in a change of 0.92 eV, against a bar of 0.35 and 1.76 for predicting no change", "least_change_taken_as_resolved": "0.95 eV"}, "conduction offset": {"bar": "missed, with a mean error in a change of 0.70 eV, against a bar of 0.35 and 1.42 for predicting no change", "least_change_taken_as_resolved": "0.95 eV"}}}, "known_limit": "Our DFT code often warns that a k-mesh, which is shifted off Γ, lacks the crystal's symmetry. For 107 bulk crystals with that warning, the HSE06 gaps were within 0.1 eV of VASP's. Its effect on the slabs is untested.", "warnings": ["Nothing tests how far the two crystals would react in time, or whether this interface could be grown. Other faces, endings or oxygen contents can give very different values."], "caution": "Some of these results are doubtful; see the notes after them.", "substrate": {"formula": "MgSiN2", "space_group": "Pna2_1", "lattice_lengths_A": [5.261, 6.445, 4.974], "face": "(010)", "cells_in_the_ending": 1, "outer_planes_before_relaxing": "MgSiN, N at 0.4 Å, MgSiN at 1.7 Å, N at 2.0 Å", "on_the_relaxed_bare_face": "each element's outermost atom lies at a depth of 0.0 Å for N, 0.2 Å for Mg and 0.5 Å for Si", "hse06_gap_eV": 5.59, "r2scan_rvv10_gap_without_spin_orbit_coupling_eV": 4.77, "spin_orbit_coupling_included": false, "bare_ionisation_energy_eV": 6.52, "bare_electron_affinity_eV": 0.94}, "film": {"formula": "Cs2TeCl6", "space_group": "Fm-3m", "lattice_lengths_A": [10.383, 10.383, 10.383], "face": "(100)", "cells_in_the_ending": 1, "outer_planes_before_relaxing": "CsCl, TeCl₄ at 2.6 Å (the cut goes through a plane of Cs₂Cl₂, and leaves it partly filled, with CsCl)", "on_the_relaxed_bare_face": "each element's outermost atom lies at a depth of 0.0 Å for Cl, 0.3 Å for Cs and 2.6 Å for Te", "note": "The lattice lengths are the unstrained crystal's, and the bare levels the strained film's.", "hse06_gap_eV": 3.19, "r2scan_rvv10_gap_without_spin_orbit_coupling_eV": 2.78, "spin_orbit_coupling_included": true, "bare_ionisation_energy_eV": 5.59, "bare_electron_affinity_eV": 2.4}, "fit": "1 cell of Cs₂TeCl₆(100) on 2 of MgSiN₂(010), with [011] along [101], in 52.3 Å² and 132 atoms; the film is strained by +1.3% and −4.2% in the plane and +1.6% along its normal", "values": {"valence_offset_eV": -0.27, "conduction_offset_eV": -2.67, "work_of_separation_J_per_m2": 0.3, "shortest_distance_across_A": 2.5, "interface_dipole_eV": -1.2, "alignment": "staggered (type II), with the lower conduction edge in Cs₂TeCl₆ and the higher valence edge in MgSiN₂"}, "standard_errors": {}, "definitions": {"valence_offset_eV": "The film's valence edge less the substrate's.", "conduction_offset_eV": "The film's conduction edge less the substrate's.", "work_of_separation_J_per_m2": "The energy to part the interface into two relaxed slabs, with the film still strained.", "shortest_distance_across_A": "The shortest distance between an atom of the substrate and one of the film.", "interface_dipole_eV": "How far joining raises the film's levels against the substrate's, from where a common vacuum level puts them."}, "search": ["the learned potential PET-MAD, with D3's dispersion, relaxed 32 placings of 2 pairs of endings, and has a work of separation of 0.33 J/m² for this one", "MgSiN₂ ends, before relaxing and in one cell of its face, in MgSiN, N at 0.4 Å, MgSiN at 1.7 Å, N at 2.0 Å", "Cs₂TeCl₆ ends, before relaxing and in one cell of its face, in CsCl, TeCl₄ at 2.6 Å (the cut goes through a plane of Cs₂Cl₂, and leaves it partly filled, with CsCl)"], "other_endings": ["in the same DFT with MgSiN₂ ending in another arrangement of the same planes, which ranks 0.18 J/m² behind: valence offset −0.33 eV, conduction offset −2.73 eV, dipole −1.24 eV and work of separation 0.30 J/m², with a bare ionisation energy of 6.50 eV for MgSiN₂ and Cl–Mg nearest across (its joined cell's furthest atom, of Si, moved 0.45 Å)"], "bonding": "shortest distance across 2.50 Å (Cl–Mg, the film's atom first); contacts within 1.17 times their covalent radii and 0.7 Å of both atoms' shortest: Cl–Mg 1.9 per nm² at 2.50 Å, Cs–Si 1.9 per nm² at 3.39 Å, Cs–N 1.9 per nm² at 3.49 Å", "structure": {"cell_A": [[4.974, 5.261, 0.0], [-4.974, 5.261, 0.0], [0.0, 0.0, 56.0]], "symbols": "N Si Mg N N Mg Si N N Si Mg N N Mg Si N N Si Mg N N Mg Si N N Si Mg N N Mg Si N N Si Mg N N Mg Si N N Si Mg N N Mg Si N N Si Mg N N Mg Si N N Si Mg N N Mg Si N N Si Mg N N Mg Si N N Si Mg N N Mg Si N N Si Mg N N Mg Si N N Si Mg N N Mg Si N Cs Cl Te Cl Cl Cl Cl Cl Cs Cs Cl Te Cl Cl Cl Cl Cl Cs Cs Cl Te Cl Cl Cl Cl Cl Cs Cs Cl Te Cl Cl Cl Cl Cl Cs", "substrate_atoms": 96, "positions_from_the_learned_potential_A": [[-2.08, 7.36, 7.16], [-2.63, 5.91, 7.65], [-0.06, 7.43, 7.31], [-4.25, 5.53, 7.55], [3.2, 4.99, 8.78], [2.48, 3.12, 8.89], [-0.04, 10.15, 8.95], [0.38, 3.2, 9.13], [0.38, 0.57, 10.37], [-0.07, 7.53, 10.55], [-2.48, 5.71, 10.61], [-1.79, 7.65, 10.74], [0.7, 2.89, 11.98], [-0.0, 10.08, 12.15], [2.42, 3.0, 12.17], [2.87, 4.69, 12.36], [-2.1, 7.32, 13.58], [-2.55, 5.63, 13.78], [-0.0, 7.45, 13.79], [-4.28, 5.52, 13.97], [3.18, 5.0, 15.2], [2.48, 3.07, 15.38], [-0.06, 10.15, 15.39], [0.38, 3.2, 15.59], [0.38, 0.57, 16.81], [-0.06, 7.52, 17.0], [-2.49, 5.7, 17.02], [-1.79, 7.63, 17.19], [0.69, 2.89, 18.42], [-0.0, 10.08, 18.6], [2.42, 3.0, 18.62], [2.87, 4.69, 18.81], [-2.1, 7.32, 20.03], [-2.55, 5.63, 20.22], [-0.0, 7.45, 20.24], [-4.28, 5.51, 20.41], [3.18, 5.03, 21.66], [2.48, 3.1, 21.76], [-0.06, 10.16, 21.85], [0.38, 3.21, 22.01], [0.39, 0.6, 23.25], [-0.06, 7.5, 23.44], [-2.49, 5.74, 23.48], [-1.79, 7.61, 23.57], [0.74, 2.95, 24.84], [0.05, 10.07, 25.06], [2.37, 3.31, 24.67], [3.02, 4.7, 25.22], [2.89, 7.36, 7.16], [2.35, 5.91, 7.65], [-0.06, 2.17, 7.31], [0.72, 5.53, 7.55], [-1.77, 4.99, 8.78], [-2.5, 3.12, 8.89], [-0.04, 4.89, 8.95], [0.38, 8.46, 9.13], [0.38, 5.84, 10.37], [-0.07, 2.27, 10.55], [2.49, 5.71, 10.61], [-1.79, 2.39, 10.74], [0.7, 8.15, 11.98], [-0.0, 4.82, 12.15], [-2.55, 3.0, 12.17], [-2.1, 4.69, 12.36], [2.87, 7.32, 13.58], [2.42, 5.63, 13.78], [-0.0, 2.19, 13.79], [0.69, 5.52, 13.97], [-1.79, 5.0, 15.2], [-2.49, 3.07, 15.38], [-0.06, 4.89, 15.39], [0.38, 8.46, 15.59], [0.38, 5.83, 16.81], [-0.06, 2.26, 17.0], [2.48, 5.7, 17.02], [-1.79, 2.37, 17.19], [0.69, 8.15, 18.42], [-0.0, 4.82, 18.6], [-2.55, 3.0, 18.62], [-2.1, 4.69, 18.81], [2.87, 7.32, 20.03], [2.42, 5.63, 20.23], [-0.0, 2.18, 20.24], [0.7, 5.52, 20.42], [-1.79, 5.01, 21.64], [-2.48, 3.08, 21.79], [-0.06, 4.9, 21.86], [0.39, 8.47, 22.02], [0.36, 5.82, 23.28], [-0.03, 2.28, 23.45], [2.47, 5.76, 23.55], [-1.76, 2.37, 23.63], [0.7, 8.13, 24.84], [-0.14, 4.83, 25.27], [-2.66, 3.27, 24.74], [-2.21, 4.75, 25.24], [-2.23, 2.58, 48.51], [-4.72, 5.21, 48.84], [-4.72, 5.2, 46.25], [0.26, 2.49, 46.16], [0.24, 7.91, 46.17], [-2.17, 5.16, 46.19], [2.67, 5.23, 46.2], [-4.73, 5.2, 43.7], [-2.24, 7.83, 43.57], [-2.24, 2.57, 43.51], [0.25, 5.2, 43.45], [0.25, 5.2, 40.89], [0.21, 7.75, 40.89], [0.29, 2.64, 40.89], [2.78, 5.24, 40.89], [-2.29, 5.16, 40.89], [0.25, 5.2, 38.34], [-2.24, 2.57, 38.26], [-2.24, 7.83, 38.25], [-4.73, 5.2, 38.17], [-4.73, 5.2, 35.62], [0.21, 2.49, 35.62], [0.29, 7.9, 35.62], [-2.19, 5.24, 35.62], [2.69, 5.16, 35.62], [-4.73, 5.2, 33.05], [-2.25, 7.83, 33.04], [-2.24, 2.56, 32.99], [0.22, 5.18, 32.75], [0.24, 5.22, 30.29], [0.27, 7.75, 30.46], [0.18, 2.68, 30.36], [2.76, 5.15, 30.44], [-2.29, 5.26, 30.39], [0.44, 5.52, 27.52], [-2.26, 7.82, 28.05]], "relaxed_positions_A": [[-2.08, 7.36, 7.16], [-2.63, 5.91, 7.65], [-0.06, 7.43, 7.31], [-4.25, 5.53, 7.55], [3.2, 4.99, 8.78], [2.48, 3.12, 8.89], [-0.04, 10.15, 8.95], [0.38, 3.2, 9.13], [0.38, 0.57, 10.37], [-0.07, 7.53, 10.55], [-2.48, 5.71, 10.61], [-1.79, 7.65, 10.74], [0.7, 2.89, 11.98], [-0.0, 10.08, 12.15], [2.42, 3.0, 12.17], [2.87, 4.69, 12.36], [-2.1, 7.32, 13.58], [-2.55, 5.63, 13.78], [-0.0, 7.45, 13.79], [-4.28, 5.52, 13.97], [3.18, 5.0, 15.2], [2.48, 3.07, 15.38], [-0.06, 10.15, 15.39], [0.38, 3.2, 15.59], [0.38, 0.57, 16.81], [-0.06, 7.52, 17.0], [-2.49, 5.7, 17.02], [-1.79, 7.63, 17.19], [0.69, 2.89, 18.42], [-0.0, 10.08, 18.6], [2.42, 3.0, 18.62], [2.87, 4.69, 18.81], [-2.1, 7.32, 20.03], [-2.55, 5.63, 20.23], [0.0, 7.45, 20.24], [-4.28, 5.51, 20.42], [3.18, 5.02, 21.67], [2.48, 3.09, 21.77], [-0.07, 10.16, 21.86], [0.38, 3.2, 22.03], [0.39, 0.59, 23.26], [-0.05, 7.5, 23.45], [-2.5, 5.74, 23.49], [-1.79, 7.61, 23.59], [0.73, 2.95, 24.85], [0.03, 10.08, 25.07], [2.35, 3.31, 24.68], [2.98, 4.71, 25.24], [2.89, 7.36, 7.16], [2.35, 5.91, 7.65], [-0.06, 2.17, 7.31], [0.72, 5.53, 7.55], [-1.77, 4.99, 8.78], [-2.5, 3.12, 8.89], [-0.04, 4.89, 8.95], [0.38, 8.46, 9.13], [0.38, 5.84, 10.37], [-0.07, 2.27, 10.55], [2.49, 5.71, 10.61], [-1.79, 2.39, 10.74], [0.7, 8.15, 11.98], [-0.0, 4.82, 12.15], [-2.55, 3.0, 12.17], [-2.1, 4.69, 12.36], [2.87, 7.32, 13.58], [2.42, 5.63, 13.78], [-0.0, 2.19, 13.79], [0.69, 5.52, 13.97], [-1.79, 5.0, 15.2], [-2.49, 3.07, 15.38], [-0.06, 4.89, 15.39], [0.38, 8.46, 15.59], [0.38, 5.83, 16.81], [-0.06, 2.26, 17.0], [2.48, 5.7, 17.02], [-1.79, 2.37, 17.19], [0.69, 8.15, 18.42], [-0.0, 4.82, 18.6], [-2.55, 3.0, 18.62], [-2.1, 4.69, 18.81], [2.87, 7.32, 20.03], [2.42, 5.63, 20.23], [-0.0, 2.18, 20.24], [0.69, 5.52, 20.43], [-1.8, 5.01, 21.65], [-2.48, 3.08, 21.79], [-0.07, 4.89, 21.86], [0.39, 8.47, 22.04], [0.36, 5.81, 23.3], [-0.04, 2.27, 23.46], [2.47, 5.76, 23.54], [-1.77, 2.37, 23.65], [0.69, 8.14, 24.86], [-0.12, 4.83, 25.24], [-2.67, 3.27, 24.77], [-2.19, 4.76, 25.26], [-2.23, 2.57, 48.48], [-4.72, 5.2, 48.82], [-4.73, 5.19, 46.22], [0.26, 2.48, 46.13], [0.24, 7.9, 46.14], [-2.18, 5.15, 46.16], [2.67, 5.23, 46.17], [-4.73, 5.19, 43.67], [-2.24, 7.83, 43.54], [-2.24, 2.56, 43.48], [0.25, 5.19, 43.43], [0.25, 5.19, 40.87], [0.21, 7.75, 40.87], [0.29, 2.64, 40.87], [2.78, 5.24, 40.86], [-2.29, 5.15, 40.86], [0.25, 5.19, 38.31], [-2.24, 2.57, 38.23], [-2.24, 7.82, 38.22], [-4.73, 5.19, 38.15], [-4.73, 5.19, 35.59], [0.21, 2.49, 35.59], [0.29, 7.9, 35.59], [-2.19, 5.24, 35.59], [2.68, 5.15, 35.59], [-4.72, 5.19, 33.05], [-2.25, 7.82, 32.96], [-2.23, 2.56, 32.92], [0.23, 5.18, 32.78], [0.26, 5.21, 30.29], [0.27, 7.75, 30.43], [0.22, 2.67, 30.33], [2.78, 5.15, 30.42], [-2.28, 5.24, 30.37], [0.47, 5.46, 27.59], [-2.21, 7.8, 27.96]], "largest_force_eV_per_A": 0.052}, "notes_on_the_results": {"warnings": ["Cs₂TeCl₆'s bare levels, and so the dipole, are those of its partly filled plane, and may be far from a real surface's. So may the line-up, where the crystals hardly bond."]}, "run_times": ["structure search with the learned potential PET-MAD and D3 (132 atoms): 435 s on 16 vCPUs (AMD EPYC).", "r²SCAN+rVV10 potentials and edges of a bulk crystal in our DFT code, 2 runs (9 to 16 atoms): 6 to 7 s each on 16 vCPUs (AMD EPYC).", "HSE06 band edges of a bulk crystal in our DFT code, 2 runs (9 to 16 atoms): 10 to 16 s each on 16 vCPUs (AMD EPYC).", "r²SCAN+rVV10 relaxation of a slab in our DFT code, 5 runs (36 to 132 atoms): 42 to 189 s each on 16 vCPUs (AMD EPYC, Intel Xeon).", "r²SCAN+rVV10 single point of a slab in our DFT code, 5 runs (36 to 132 atoms): 20 to 108 s each on 16 vCPUs (AMD EPYC)."]}